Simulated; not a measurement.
{"reaction": "OsO4 + BH3 → OsH(O)3(BH2O)", "what": "Addition in the gas: the B–H bond of BH3 adds across Os=O, with H going to Os.", "about": "One reaction of two uncharged molecules in the gas. The first is a precursor for atomic layer or chemical vapour deposition, a fragment of one or the product of its earlier exchanges, and the other a co-reactant, etchant, by-product or radical that it may meet. Such reactions run where doses overlap, and are only analogues of those on a surface. The reaction was listed by rule, so the same pair may react faster in another way, and its molecules may never have been made. Each is taken as a monomer, though some, such as BH3 and many of Al's, dimerise. Formulas show which atoms are joined, and no multiple bonds.", "method": {"program": "PySCF 2.15.1, in Gaussian basis sets with density fitting. Elements beyond Kr have scalar-relativistic core potentials, and lighter ones no relativity.", "search": "The learned potential OrbMol-v2 searched each molecule's shapes, conformers and spins. It sought the path from random guesses with the bonds half made, and by drawing the free molecules together, and followed each saddle down on both sides. Isomers of one complex are taken to interconvert freely.", "structures": "The lowest few forms of each molecule and the lowest path's saddles were relaxed in ωB97X-D3(BJ), in def2-TZVP with def2-SVP on C and H. So were that path's intermediates, and the reactants' complex and the deepest one where the potential binds them by over 34 kJ/mol, in one whole spin. That functional also gave the harmonic vibrations (by finite differences), the dipoles, the Mayer bond orders and the Hirshfeld charges, whose free atoms are spherical, spin-restricted Hartree–Fock ones.", "energies": "Single points on those structures in def2-TZVPD, with no counterpoise correction. ωB97M-V is the main method, and each molecule has the spin that is lowest in it. Open shells are unrestricted, and so is a singlet saddle, pair's complex or molecule with a partly filled d shell, where ωB97X-D3(BJ) finds that lower. Those states were tested for stability only in that functional, from which the others start. The d⁰ molecules of Cr, Ru and Os were tested too, unless a doubt says otherwise, but are taken as open shells only where all four functionals prefer that by 8 kJ/mol or more, since exact exchange favours it. Other singlet molecules are restricted and untested. r²SCAN has no exact exchange, and usually puts barriers too low. Spin–orbit coupling is left out, but for the levels of free O, OH and halogen atoms, which are from separate first-order PBE0 runs in our DFT code.", "CCSD(T)": "On restricted Hartree–Fock orbitals with a frozen core, in def2-TZVPP, plus MP2's change on going to def2-QZVPP. It isn't extrapolated to a complete basis. Transition metals' outer s and p shells, and the d shells of Ga to Br and In to I, are correlated in these valence bases with no counterpoise correction, which overbinds their saddles and complexes (by up to 26 kJ/mol, or 39%, in a few tests in MP2).", "thermal_terms": "Ideal gases at 1 bar, of rigid rotors with unscaled harmonic vibrations, each in one conformer. The entropy of modes under about 100 cm⁻¹ is damped by Grimme's formula. All the methods share these terms."}, "known_errors": ["Against measurements on small molecules, ωB97M-V missed three of our five marks. Its reaction enthalpies are off by 7 kJ/mol on average (8%) in 27 cases with no transition metal, which passed, and by 20 (24%) in 14 with one, which missed. Its 16 rates of abstraction are off threefold on average, which passed. Its 12 other rates are off twentyfold, and their changes between like cases by 106%, which missed. The worst are its only two of transition metals: Ti(NMe2)4 with NH3 is ten million times too slow, for no known reason, and Fe(CO)4 with H2, which changes spin, 20,000 times too fast. Its 20 activation energies are off by 7 kJ/mol (42%), which missed. In that order CCSD(T), which lacks that Ti case, is off by 6%, 16%, elevenfold, eightfold and 21%. Four more cases have no calculated rate. Nearly all the rates are of silanes and germanes, and none is of Mo, W, Ru, Rh or Ir, nor of an exchange between centres, a silylation, an addition to an oxo or a transfer of O.", "In 47 random cases with a rate, most of them small, a separate search from other random starts gave one over ten times higher in 1 (2%), by 300,000 times, and over ten times lower in 2.", "DFT refines only the potential's lowest saddle for a stage, unless that fails. "], "molecules": {"OsO4": {"spin": "singlet", "charges_e": ["Os +0.97"], "dipole_D": 0.0, "symmetry_number": 12}, "BH3": {"spin": "singlet", "reacting_bonds": ["B–H 1.20 Å, order 0.98"], "charges_e": ["B +0.18"], "dipole_D": 0.0, "symmetry_number": 6}, "OsH(O)3(BH2O)": {"spin": "singlet", "reacting_bonds": ["Os–H 1.63 Å, order 0.87", "B–O 1.34 Å, order 1.26"], "charges_e": ["Os +0.87", "B +0.19"], "dipole_D": 1.3, "symmetry_number": 1}}, "the_parted_bond_in_the_product": "B–H 2.46 Å, order 0.02", "reaction_enthalpy_at_298_K_kJ_mol": {"ωB97M-V": -76.1, "PW6B95-D3(BJ)": -75.9, "PBE0-D3(BJ)": -76.7, "r²SCAN-D4": -70.8, "CCSD(T)": -64.8, "range": "11.9 kJ/mol, 16% of their mean size", "signs": "agree"}, "of_which_zero_point_kJ_mol": 12.6, "reaction_entropy_at_298_K_J_mol_K": -123.5, "ωB97M-V_reaction_free_energy_at_1_bar_kJ_mol": {"100 °C": -29.8, "200 °C": -17.1, "300 °C": -4.5, "400 °C": 7.9}, "paths": [{"whole_spin": "singlet", "tries": 192, "path": "The lowest found, which DFT didn't confirm whole, so it has no rate. A lower one may exist.", "stages": [{"no_saddle_in_DFT": "The potential has one between the reactants' complex and an intermediate with both the old and the new bonds. DFT converged no saddle from it.", "electronic_energy_of_the_potentials_saddle_over_the_free_reactants_kJ_mol": {"ωB97M-V": 2.1, "PW6B95-D3(BJ)": -2.6, "PBE0-D3(BJ)": -1.4, "r²SCAN-D4": -10.8, "range": "12.9 kJ/mol, of values near zero", "signs": "differ"}}, {"saddle_between": "an intermediate with both the old and the new bonds and the product, by descents in DFT", "imaginary_mode_cm-1": "241i", "enthalpy_over_the_free_reactants_at_298_K_kJ_mol": {"ωB97M-V": -11.8, "PW6B95-D3(BJ)": -15.8, "PBE0-D3(BJ)": -18.4, "r²SCAN-D4": -14.3, "CCSD(T)": -12.5, "range": "6.6 kJ/mol, 45% of their mean size", "signs": "agree"}, "of_which_zero_point_kJ_mol": 9.4, "entropy_at_298_K_J_mol_K": -125.6, "parting": ["B–H 1.81 Å, order 0.19"], "forming": ["Os–H 1.71 Å, order 0.67", "B–O 1.40 Å, order 1.01"], "other_bonds_between_the_two": ["Os–B 2.65 Å, order 0.17"], "charge_on_the_first_reactants_atoms_e": -0.06, "structure_Å": "Os 0.00 0.00 0.00; O 0.32 1.56 0.61; O 1.41 -0.37 -0.86; O -0.64 -0.32 1.76; O -1.30 0.00 -1.05; B -0.74 -1.72 1.88; H 0.21 -2.34 2.27; H -1.82 -2.22 1.74; H 0.05 -1.69 0.25"}], "lowest_complexes_found": [{"what": "an intermediate with both the old and the new bonds", "enthalpy_over_the_free_reactants_at_298_K_kJ_mol": {"ωB97M-V": -29.5, "PW6B95-D3(BJ)": -43.0, "PBE0-D3(BJ)": -47.5, "r²SCAN-D4": -48.2, "range": "18.7 kJ/mol, 44% of their mean size", "signs": "agree"}, "entropy_at_298_K_J_mol_K": -134.7, "parting": ["B–H 1.30 Å, order 0.64"], "forming": ["Os–H 1.96 Å, order 0.28", "B–O 1.54 Å, order 0.68"], "other_bonds_between_the_two": ["Os–B 2.44 Å, order 0.23"], "charge_on_the_first_reactants_atoms_e": 0.14}]}], "run_times": ["search over shapes, conformers and spins, with the learned potential OrbMol-v2, 3 runs (4 to 9 atoms): 12 to 44 s each on 4 vCPUs (AMD EPYC).", "ωB97X-D3(BJ) relaxations and vibrations, and single points in four functionals, in PySCF, 4 runs (5 to 9 atoms): 266 to 1,652 s each on 8 vCPUs (AMD EPYC, Intel Xeon).", "ωB97X-D3(BJ) relaxations and vibrations, and single points in four functionals, in PySCF (4 atoms): 14 s on 4 vCPUs (AMD EPYC).", "search for a reaction's path, with the learned potential OrbMol-v2, 2 runs (9 atoms): 186 to 369 s each on 16 vCPUs (AMD EPYC).", "ωB97X-D3(BJ) saddle search and vibrations, and single points in four functionals, in PySCF, 2 runs (9 atoms): 612 to 1,087 s each on 8 vCPUs (AMD EPYC).", "ωB97X-D3(BJ) relaxation of a complex, its vibrations, and single points in four functionals, in PySCF (9 atoms): 457 s on 8 vCPUs (AMD EPYC).", "CCSD(T) in a triple-zeta basis, and MP2 in that and a quadruple-zeta one, in PySCF, 2 runs (9 atoms): 780 to 911 s each on 16 vCPUs (AMD EPYC, Intel Xeon).", "CCSD(T) in a triple-zeta basis, and MP2 in that and a quadruple-zeta one, in PySCF (5 atoms): 226 s on 8 vCPUs (Intel Xeon).", "CCSD(T) in a triple-zeta basis, and MP2 in that and a quadruple-zeta one, in PySCF (4 atoms): 5 s on 4 vCPUs (AMD EPYC)."]}